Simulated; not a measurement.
{"series": "Wet etching by H₂O₂ with HF, as an oxidant, with 3 further water molecules: MH₃–M′H₃", "what_changes": "the elements M and M′", "about": "These values are gathered from the members' own records, and the series may have further members that aren't given here. A pair of members is compared in the methods that have both. The methods disagree on it if two put it in opposite orders, each by more than any stated margin, and it's otherwise too close to tell if one is within that margin. Signs are counted likewise. A percentage is null where the mean size is within the margin. Agreement between methods doesn't show that they're right.", "quantities": [{"quantity": "the free-energy barrier at 25 °C, in kJ/mol, as the largest rise from the separate reactants, their complex or an intermediate", "methods_and_checks": ["Each cluster is a free molecule, whose name gives the bond that breaks after a dash, or as atoms 1 and 2 of its SMILES, and one step's rate isn't a film's etch rate. The functionals' values are def2-TZVPD single points by PySCF 2.15.1, in SMD water unless another continuum is named, on B3LYP-D4's structures, which a learned potential proposed, and with B3LYP-D4's vibrations. Any CCSD(T) is Psi4 1.11's DLPNO, with MP2's correction to the basis limit and ωB97M-V's solvation. The separate reactants are the cluster alone, and the etchant with its waters, each at 1 mol/L but for water, which is pure. Every method's barrier is along the path whose top is the lowest found by ωB97M-V, though it may start from a minimum beside that path, and every method's highest free energy is on that same path, which needn't be the lowest by the other methods. These calculations missed their check against measurements. ωB97M-V's barriers are 13 kJ/mol (17%) off on average for molecules in water, and order 49 of 53 clearly different pairs rightly, but its differences are about as far off as the measured ones are large. Against films' etch rates it's 27 kJ/mol (30%) off for Si, Ge and their compounds, and 44 (54%) too low for metals' oxides. It orders only 24 of 35 clear pairs of films rightly, and wrongly makes nitride faster than silica in dilute HF, and Ge slower than Si in H₂O₂.", "In our oxidations by peroxides, ωB97M-V is on average 14 kJ/mol (about 12% of the barrier) above CCSD(T) at 100 highest saddles whose O–O is over 1.7 Å, by up to 49, but on average level with it at 292 shorter ones. So a barrier with a long O–O is probably too high, and its choice between two mechanisms with unlike O–O lengths is unreliable.", "The products' complex is the lowest oxidised form that was found, which may lie further steps beyond the last saddle.", "The etchant's parts start together, and the cost of bringing them together from a dilute bath is left out."], "members": [{"member": "SiH₃–SiH₃", "note": "Oxidation in one step. Its zero leaves out the coming together of HF and H₂O₂ from a dilute bath, whose free energy is +10 kJ/mol by ωB97M-V at 1 mol/L, from three waters round each.", "ωB97M-V": 133.3, "PBE0-D3(BJ)": 117.1, "r²SCAN-D4": 85.9, "LC-ωPBE-D3(BJ)": 151.6, "CCSD(T)": 133.7, "ωB97M-V in C-PCM": 142.8}, {"member": "SiH₃–GeH₃", "note": "Oxidation in several steps. Its zero leaves out the coming together of HF and H₂O₂ from a dilute bath, whose free energy is +10 kJ/mol by ωB97M-V at 1 mol/L, from three waters round each.", "ωB97M-V": 130.7, "PBE0-D3(BJ)": 116.1, "r²SCAN-D4": 90.7, "LC-ωPBE-D3(BJ)": 147.6, "ωB97M-V in C-PCM": 138.8}, {"member": "GeH₃–SiH₃", "note": "Oxidation in several steps. Its zero leaves out the coming together of HF and H₂O₂ from a dilute bath, whose free energy is +10 kJ/mol by ωB97M-V at 1 mol/L, from three waters round each.", "ωB97M-V": 128.4, "PBE0-D3(BJ)": 113.6, "LC-ωPBE-D3(BJ)": 145.0, "ωB97M-V in C-PCM": 138.4}, {"member": "GeH₃–GeH₃", "note": "Oxidation in one step. Its zero leaves out the coming together of HF and H₂O₂ from a dilute bath, whose free energy is +10 kJ/mol by ωB97M-V at 1 mol/L, from three waters round each. Its record lists a doubt.", "ωB97M-V": 170.3, "PBE0-D3(BJ)": 145.9, "r²SCAN-D4": 105.8, "LC-ωPBE-D3(BJ)": 196.6, "ωB97M-V in C-PCM": 172.3}]}, {"quantity": "the path's highest free energy above the separate reactants at 25 °C, in kJ/mol", "methods_and_checks": ["Each cluster is a free molecule, whose name gives the bond that breaks after a dash, or as atoms 1 and 2 of its SMILES, and one step's rate isn't a film's etch rate. The functionals' values are def2-TZVPD single points by PySCF 2.15.1, in SMD water unless another continuum is named, on B3LYP-D4's structures, which a learned potential proposed, and with B3LYP-D4's vibrations. Any CCSD(T) is Psi4 1.11's DLPNO, with MP2's correction to the basis limit and ωB97M-V's solvation. The separate reactants are the cluster alone, and the etchant with its waters, each at 1 mol/L but for water, which is pure. Every method's barrier is along the path whose top is the lowest found by ωB97M-V, though it may start from a minimum beside that path, and every method's highest free energy is on that same path, which needn't be the lowest by the other methods. These calculations missed their check against measurements. ωB97M-V's barriers are 13 kJ/mol (17%) off on average for molecules in water, and order 49 of 53 clearly different pairs rightly, but its differences are about as far off as the measured ones are large. Against films' etch rates it's 27 kJ/mol (30%) off for Si, Ge and their compounds, and 44 (54%) too low for metals' oxides. It orders only 24 of 35 clear pairs of films rightly, and wrongly makes nitride faster than silica in dilute HF, and Ge slower than Si in H₂O₂.", "In our oxidations by peroxides, ωB97M-V is on average 14 kJ/mol (about 12% of the barrier) above CCSD(T) at 100 highest saddles whose O–O is over 1.7 Å, by up to 49, but on average level with it at 292 shorter ones. So a barrier with a long O–O is probably too high, and its choice between two mechanisms with unlike O–O lengths is unreliable.", "The products' complex is the lowest oxidised form that was found, which may lie further steps beyond the last saddle.", "The etchant's parts start together, and the cost of bringing them together from a dilute bath is left out."], "members": [{"member": "SiH₃–SiH₃", "ωB97M-V": 133.3, "PBE0-D3(BJ)": 117.1, "r²SCAN-D4": 85.9, "LC-ωPBE-D3(BJ)": 151.6, "CCSD(T)": 133.7, "ωB97M-V in C-PCM": 142.8}, {"member": "SiH₃–GeH₃", "ωB97M-V": 130.7, "PBE0-D3(BJ)": 116.1, "r²SCAN-D4": 90.7, "LC-ωPBE-D3(BJ)": 147.6, "ωB97M-V in C-PCM": 138.8}, {"member": "GeH₃–SiH₃", "ωB97M-V": 128.4, "PBE0-D3(BJ)": 113.6, "LC-ωPBE-D3(BJ)": 145.0, "ωB97M-V in C-PCM": 138.4}, {"member": "GeH₃–GeH₃", "ωB97M-V": 170.3, "PBE0-D3(BJ)": 145.9, "r²SCAN-D4": 105.8, "LC-ωPBE-D3(BJ)": 196.6, "ωB97M-V in C-PCM": 172.3}]}]}